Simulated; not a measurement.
{"material": "F-43m SiC(100) on Pa-3 RuSe₂(100)", "family": "junctions of semiconductors and insulators", "design": {"substrate": "RuSe2", "film": "SiC", "fit": 1}, "method": "One abrupt interface between two stoichiometric slabs in vacuum, at 0 K, with the film strained to the substrate. Indices are on the axes of each space group's standard setting. Each crystal was relaxed beforehand in r²SCAN+rVV10 in VASP. The learned potential PET-MAD ranked its faces and endings, and with D3 chose the arrangement, and but for magnetic metals and some other magnets set the film's thinning and inner displacements and each slab's far face, which DFT holds as they are. r²SCAN+rVV10 in our DFT code (PAW, 480 eV, dipole correction) relaxed up to 6 Å on each side of the interface, and the same atoms of each slab alone, for up to three pairs of endings. The values are those of the pair with the highest work of separation less the cost of its two cuts, which is the potential's less what the bare slabs gain in DFT. Band edges are those of the unstrained bulk crystals in HSE06, plus any spin–orbit shift from r²SCAN in VASP, lined up by the atoms' potentials in each slab's middle, and followed to the interface along any field there.", "check_against_measurements": {"summary": "The valence offsets were compared with published measurements on 103 pairs, whatever face was measured, and the conduction offsets on 40, many of them derived from measured gaps. They were 0.91 and 0.93 eV off (root mean square). Half of the valence offsets were within 0.38 eV, but 19 missed by over 1 eV, and the worst by 3.9 eV. Sorted afterwards, those with a face that is said to be made neutral by a partly filled plane, or with a warning of a field, did no better than predicting no change, and those with a gap of over 6 eV were about 1.2 eV off. The work and the dipole are unchecked. About a fifth of the library was added after this comparison: most of its magnets, ordered alloys and semimetals, every crystal of over 24 atoms, and those with Pr, Nd or a noble gas.", "properties": {"valence offset": {"bar": "missed, with a mean error in a change of 0.92 eV, against a bar of 0.35 and 1.76 for predicting no change", "least_change_taken_as_resolved": "0.95 eV"}, "conduction offset": {"bar": "missed, with a mean error in a change of 0.70 eV, against a bar of 0.35 and 1.42 for predicting no change", "least_change_taken_as_resolved": "0.95 eV"}}}, "known_limit": "Our DFT code often warns that a k-mesh, which is shifted off Γ, lacks the crystal's symmetry. For 107 bulk crystals with that warning, the HSE06 gaps were within 0.1 eV of VASP's. Its effect on the slabs is untested.", "warnings": ["Nothing tests how far the two crystals would react in time, or whether this interface could be grown. Other faces, endings or oxygen contents can give very different values."], "caution": "Some of these results are doubtful; see the notes after them.", "substrate": {"formula": "RuSe2", "space_group": "Pa-3", "lattice_lengths_A": [5.957, 5.957, 5.957], "face": "(100)", "cells_in_the_ending": 1, "outer_planes_before_relaxing": "Se₂, Ru₂ at 0.7 Å, Se₂ at 1.4 Å, Se₂ at 3.0 Å", "on_the_relaxed_bare_face": "each element's outermost atom lies at a depth of 0.0 Å for Se and 0.8 Å for Ru", "hse06_gap_eV": 1.23, "r2scan_rvv10_gap_without_spin_orbit_coupling_eV": 0.47, "spin_orbit_coupling_included": true, "bare_ionisation_energy_eV": 5.94, "bare_electron_affinity_eV": 4.71}, "film": {"formula": "SiC", "space_group": "F-43m", "lattice_lengths_A": [4.35, 4.35, 4.35], "face": "(100)", "cells_in_the_ending": 2, "outer_planes_before_relaxing": "C, Si₂ at 1.1 Å, C₂ at 2.2 Å", "on_the_relaxed_bare_face": "each element's outermost atom lies at a depth of 0.0 Å for C and 1.1 Å for Si", "note": "The lattice lengths are the unstrained crystal's, and the bare levels the strained film's.", "hse06_gap_eV": 2.22, "r2scan_rvv10_gap_without_spin_orbit_coupling_eV": 1.68, "spin_orbit_coupling_included": false, "bare_ionisation_energy_eV": 8.08, "bare_electron_affinity_eV": 5.86}, "fit": "4 cells of SiC(100) on 1 of RuSe₂(100), with [01-1] along [010], in 35.5 Å² and 120 atoms; the film is strained by −3.2% and −3.2% in the plane and +2.3% along its normal", "values": {"valence_offset_eV": -0.56, "conduction_offset_eV": 0.44, "work_of_separation_J_per_m2": 3.24, "shortest_distance_across_A": 1.93, "interface_dipole_eV": 1.59, "alignment": "straddling (type I), with the lower conduction edge in RuSe₂ and the higher valence edge in RuSe₂"}, "standard_errors": {"work_of_separation_J_per_m2": 0.48, "valence_offset_eV": 0.13, "conduction_offset_eV": 0.13, "interface_dipole_eV": 0.79, "shortest_distance_across_A": 0.15}, "definitions": {"valence_offset_eV": "The film's valence edge less the substrate's.", "conduction_offset_eV": "The film's conduction edge less the substrate's.", "work_of_separation_J_per_m2": "The energy to part the interface into two relaxed slabs, with the film still strained.", "shortest_distance_across_A": "The shortest distance between an atom of the substrate and one of the film.", "interface_dipole_eV": "How far joining raises the film's levels against the substrate's, from where a common vacuum level puts them.", "standard_errors": "Rough allowances for tied endings, a field in a slab, charge in r²SCAN's bands or a semimetal's gap on the k-mesh. They aren't statistical, and leave out the method's own error."}, "search": ["the learned potential PET-MAD, with D3's dispersion, relaxed 32 placings of 2 pairs of endings, and has a work of separation of 3.12 J/m² for this one", "RuSe₂ ends, before relaxing and in one cell of its face, in Se₂, Ru₂ at 0.7 Å, Se₂ at 1.4 Å, Se₂ at 3.0 Å", "SiC(100) is made neutral by a partly filled outer plane, and ends, before relaxing and in 2 cells of its face, in C, Si₂ at 1.1 Å, C₂ at 2.2 Å"], "other_endings": ["in the same DFT with SiC ending in Si, C₂ at 1.1 Å, Si₂ at 2.2 Å, which ranks 0.29 J/m² behind: valence offset −0.30 eV, conduction offset +0.70 eV, dipole +0.01 eV and work of separation 2.28 J/m², with a bare ionisation energy of 6.25 eV for SiC and Si–Ru nearest across (its joined cell's furthest atom, of C, moved 0.64 Å)", "another pair of endings ties with the first, in this ranking or in the potential's alone, so its values could have come first"], "bonding": "shortest distance across 1.93 Å (C–Se, the film's atom first); contacts within 1.17 times their covalent radii and 0.7 Å of both atoms' shortest: C–Se 2.8 per nm² at 1.93 Å, C–Ru 5.6 per nm² at 1.94–2.14 Å, Si–Se 5.6 per nm² at 2.35–2.39 Å", "structure": {"cell_A": [[5.957, 0.0, 0.0], [0.0, 5.957, 0.0], [0.0, 0.0, 57.6]], "symbols": "Se Se Ru Ru Se Se Se Se Ru Ru Se Se Se Se Ru Ru Se Se Se Se Ru Ru Se Se Se Se Ru Ru Se Se Se Se Ru Ru Se Se Se Se Ru Ru Se Se Se Se Ru Ru Se Se C Si Si C C Si Si C C Si Si C C Si Si C C Si Si C C Si Si C C Si Si C C Si Si C C Si Si C C Si Si C C Si Si C C Si Si C C Si Si C C Si Si C C Si Si C C Si Si C C Si Si C C Si Si C", "substrate_atoms": 48, "positions_from_the_learned_potential_A": [[3.71, 3.69, 7.1], [5.23, 0.7, 7.1], [5.89, 2.89, 7.92], [3.05, 5.87, 7.93], [2.26, 2.22, 8.43], [0.72, 5.19, 8.44], [3.7, 5.23, 10.07], [5.24, 2.26, 10.07], [0.0, 0.01, 10.76], [2.98, 2.98, 10.76], [2.25, 0.73, 11.48], [0.73, 3.71, 11.48], [3.69, 3.69, 13.04], [5.24, 0.71, 13.04], [0.0, 2.98, 13.75], [2.98, 0.0, 13.75], [2.26, 2.26, 14.46], [0.71, 5.24, 14.46], [3.69, 5.24, 16.01], [5.24, 2.26, 16.01], [0.0, 0.0, 16.73], [2.98, 2.98, 16.73], [2.26, 0.71, 17.44], [0.71, 3.69, 17.44], [3.69, 3.69, 18.99], [5.24, 0.71, 18.99], [0.0, 2.98, 19.71], [2.98, 0.0, 19.71], [2.26, 2.26, 20.42], [0.71, 5.24, 20.42], [3.69, 5.24, 21.97], [5.24, 2.26, 21.97], [0.0, 0.0, 22.68], [2.98, 2.98, 22.68], [2.26, 0.71, 23.4], [0.71, 3.69, 23.4], [3.68, 3.69, 24.96], [5.25, 0.71, 24.96], [5.95, 2.98, 25.67], [2.99, 5.95, 25.68], [2.26, 2.29, 26.39], [0.72, 5.24, 26.42], [3.84, 5.24, 27.88], [5.23, 2.28, 27.91], [0.01, 0.12, 28.63], [3.13, 3.15, 28.8], [2.23, 0.86, 29.36], [0.81, 3.9, 29.86], [2.34, 5.34, 50.5], [3.61, 5.31, 49.34], [1.06, 5.31, 49.33], [0.85, 3.82, 48.24], [0.85, 0.84, 48.24], [2.34, 3.81, 47.12], [2.34, 0.85, 47.12], [2.34, 5.31, 46.02], [5.32, 5.31, 46.01], [3.83, 5.31, 44.9], [0.85, 5.31, 44.9], [0.85, 3.82, 43.79], [0.85, 0.84, 43.79], [2.34, 3.82, 42.68], [2.34, 0.84, 42.68], [2.34, 5.31, 41.57], [5.32, 5.31, 41.57], [3.83, 5.31, 40.46], [0.85, 5.31, 40.46], [0.85, 3.82, 39.35], [0.85, 0.84, 39.35], [2.34, 3.82, 38.23], [2.34, 0.84, 38.23], [2.34, 5.31, 37.12], [5.32, 5.31, 37.12], [3.82, 5.31, 36.02], [0.85, 5.3, 36.02], [0.86, 3.82, 34.89], [0.86, 0.83, 34.91], [2.35, 3.82, 33.77], [2.34, 0.84, 33.8], [2.38, 5.32, 32.66], [5.32, 5.29, 32.69], [0.77, 2.29, 31.61], [0.86, 5.39, 31.64], [0.67, 0.86, 30.53], [5.32, 2.36, 50.5], [0.63, 2.33, 49.34], [4.04, 2.33, 49.33], [3.83, 0.84, 48.24], [3.83, 3.82, 48.24], [5.32, 0.83, 47.12], [5.32, 3.82, 47.12], [5.32, 2.33, 46.02], [2.34, 2.33, 46.01], [0.85, 2.33, 44.9], [3.83, 2.33, 44.9], [3.83, 0.84, 43.79], [3.83, 3.82, 43.79], [5.32, 0.84, 42.68], [5.32, 3.82, 42.68], [5.32, 2.33, 41.57], [2.34, 2.33, 41.57], [0.85, 2.33, 40.46], [3.83, 2.33, 40.46], [3.83, 0.84, 39.35], [3.83, 3.82, 39.35], [5.32, 0.84, 38.23], [5.32, 3.82, 38.23], [5.32, 2.33, 37.12], [2.34, 2.33, 37.12], [0.85, 2.33, 36.01], [3.83, 2.33, 36.02], [3.82, 0.84, 34.9], [3.82, 3.82, 34.9], [5.32, 0.83, 33.82], [5.31, 3.82, 33.81], [5.3, 2.34, 32.73], [2.31, 2.33, 32.64], [3.87, 5.45, 31.49], [3.86, 2.15, 31.58], [3.8, 3.72, 30.5]], "relaxed_positions_A": [[3.71, 3.69, 7.1], [5.23, 0.7, 7.1], [5.89, 2.89, 7.92], [3.05, 5.87, 7.93], [2.26, 2.22, 8.43], [0.72, 5.19, 8.44], [3.7, 5.23, 10.07], [5.24, 2.26, 10.07], [0.0, 0.01, 10.76], [2.98, 2.98, 10.76], [2.25, 0.73, 11.48], [0.73, 3.71, 11.48], [3.69, 3.69, 13.04], [5.24, 0.71, 13.04], [0.0, 2.98, 13.75], [2.98, 0.0, 13.75], [2.26, 2.26, 14.46], [0.71, 5.24, 14.46], [3.69, 5.24, 16.01], [5.24, 2.26, 16.01], [0.0, 0.0, 16.73], [2.98, 2.98, 16.73], [2.26, 0.71, 17.44], [0.71, 3.69, 17.44], [3.69, 3.69, 18.99], [5.24, 0.71, 18.99], [0.0, 2.98, 19.71], [2.98, 0.0, 19.71], [2.26, 2.26, 20.42], [0.71, 5.24, 20.42], [3.69, 5.24, 21.97], [5.24, 2.26, 21.97], [0.0, 0.0, 22.68], [2.98, 2.98, 22.68], [2.26, 0.71, 23.4], [0.71, 3.69, 23.4], [3.69, 3.69, 24.95], [5.24, 0.72, 24.93], [5.96, 2.98, 25.64], [2.98, 5.96, 25.69], [2.25, 2.27, 26.38], [0.72, 5.23, 26.39], [3.84, 5.24, 27.88], [5.23, 2.28, 27.87], [-0.03, 0.09, 28.61], [3.13, 3.11, 28.75], [2.22, 0.85, 29.32], [0.82, 3.86, 29.77], [2.32, 5.32, 50.45], [3.6, 5.29, 49.29], [1.04, 5.29, 49.28], [0.84, 3.8, 48.19], [0.83, 0.82, 48.19], [2.32, 3.79, 47.07], [2.32, 0.83, 47.07], [2.32, 5.29, 45.97], [5.3, 5.29, 45.97], [3.81, 5.29, 44.85], [0.83, 5.29, 44.85], [0.83, 3.8, 43.75], [0.83, 0.82, 43.75], [2.32, 3.8, 42.63], [2.32, 0.82, 42.63], [2.32, 5.29, 41.52], [5.3, 5.29, 41.52], [3.81, 5.29, 40.41], [0.83, 5.29, 40.41], [0.83, 3.8, 39.3], [0.83, 0.82, 39.3], [2.32, 3.8, 38.18], [2.32, 0.82, 38.18], [2.32, 5.29, 37.07], [5.3, 5.29, 37.07], [3.81, 5.29, 35.96], [0.84, 5.28, 35.97], [0.84, 3.8, 34.85], [0.84, 0.82, 34.87], [2.33, 3.81, 33.72], [2.32, 0.82, 33.74], [2.37, 5.3, 32.62], [5.31, 5.27, 32.63], [0.75, 2.27, 31.56], [0.86, 5.36, 31.58], [0.69, 0.84, 30.48], [5.3, 2.34, 50.45], [0.62, 2.31, 49.29], [4.02, 2.31, 49.28], [3.82, 0.82, 48.19], [3.81, 3.8, 48.19], [5.3, 0.82, 47.07], [5.3, 3.81, 47.07], [5.3, 2.31, 45.97], [2.32, 2.31, 45.97], [0.83, 2.31, 44.85], [3.81, 2.31, 44.85], [3.81, 0.82, 43.75], [3.81, 3.8, 43.75], [5.3, 0.82, 42.63], [5.3, 3.8, 42.63], [5.3, 2.31, 41.52], [2.32, 2.31, 41.52], [0.83, 2.31, 40.41], [3.81, 2.31, 40.41], [3.81, 0.82, 39.3], [3.81, 3.8, 39.3], [5.3, 0.82, 38.18], [5.3, 3.8, 38.18], [5.3, 2.31, 37.07], [2.32, 2.31, 37.07], [0.84, 2.32, 35.96], [3.81, 2.31, 35.96], [3.81, 0.82, 34.85], [3.81, 3.8, 34.85], [5.32, 0.81, 33.76], [5.29, 3.81, 33.75], [5.28, 2.31, 32.68], [2.28, 2.31, 32.6], [3.86, 5.4, 31.43], [3.82, 2.2, 31.53], [3.79, 3.73, 30.47]], "largest_force_eV_per_A": 0.071}, "notes_on_the_results": {"warnings": ["Alone, the slab of SiC has states deep in its gap, as a face that isn't fully reconstructed does. Its bare levels, the dipole and the work may therefore be far from a real surface's, and so may the line-up where the crystals hardly bond."]}, "run_times": ["structure search with the learned potential PET-MAD and D3 (120 atoms): 328 s on 16 vCPUs (AMD EPYC).", "r²SCAN+rVV10 potentials and edges of a bulk crystal in our DFT code, 2 runs (2 to 12 atoms): 6 s each on 16 vCPUs (AMD EPYC, Intel Xeon).", "HSE06 band edges of a bulk crystal in our DFT code, 2 runs (2 to 12 atoms): 8 to 13 s each on 16 vCPUs (AMD EPYC, Intel Xeon).", "r²SCAN+rVV10 relaxation of a slab in our DFT code, 5 runs (48 to 120 atoms): 74 to 903 s each on 16 vCPUs (AMD EPYC).", "r²SCAN+rVV10 single point of a slab in our DFT code, 5 runs (48 to 120 atoms): 26 to 215 s each on 16 vCPUs (AMD EPYC)."]}